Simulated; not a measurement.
{"formula": "Sr2Ni4Ga3", "space_group": "Cmce", "property": "Bader charges", "method": {"name": "r²SCAN, with Bader's analysis of the density", "program": "our DFT code", "known_error": "In our tests on over 100 crystals, our DFT code's and VASP's mean charges of an element differed by 0.01 e in the median, and by about 0.3 e at most, in perchlorates, where our DFT code's match a calculation with all the electrons."}, "notes": ["Sites are numbered by element in the order of the structure's list, and are given only where an element's atoms differ by 0.05 e or more.", "A Bader charge is not an oxidation state: in a salt it's usually smaller, and in an alloy it also counts how the atoms share the space.", "Our own script averages the atoms' charges, and gives any maximum of the density on a bond between two like atoms of a non-metal or metalloid to those atoms.", "Electrons between the atoms, as in an electride, count as an atom's unless the density has a maximum there."], "structure": {"cell": {"a": 5.566, "b": 15.372, "c": 7.104}, "sites": [["Sr", "8f", 0, 0.1044, 0.4118], ["Ni", "8e", 0.25, 0.4263, 0.25], ["Ni", "8f", 0, 0.1763, -0.0016], ["Ga", "4a", 0, 0, 0], ["Ga", "8e", 0.25, 0.2681, 0.25]], "relaxed_in": "r²SCAN", "starting_structure": "a guess, made by putting other elements into a known structure and scaling its cell"}, "values": {"mean_charges_e": {"Sr": 1.25, "Ni": -0.52, "Ga": -0.14}, "charges_of_unlike_sites_e": {"Ga1": -0.32, "Ga2": -0.05}, "mean_basin_volumes_Å3": {"Sr": 17.1, "Ni": 16.4, "Ga": 17.4}}, "ground_state": {"method": "r²SCAN", "program": "our DFT code", "energy_above_hull_meV_per_atom": 156, "magnetic_order": "none"}, "run_times": {"this_property": ["Our DFT code, r²SCAN single point with Bader charges (18 atoms, 320 k-points): 40 s on 16 vCPUs (Intel Xeon)."]}}